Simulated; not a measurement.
{"formula": "Sc5Rh6Au", "space_group": "Immm", "property": "Bader charges", "method": {"name": "r²SCAN, with Bader's analysis of the density", "program": "our DFT code", "known_error": "In our tests on over 100 crystals, our DFT code's and VASP's mean charges of an element differed by 0.01 e in the median, and by about 0.3 e at most, in perchlorates, where our DFT code's match a calculation with all the electrons."}, "notes": ["Sites are numbered by element in the order of the structure's list, and are given only where an element's atoms differ by 0.05 e or more.", "A Bader charge is not an oxidation state: in a salt it's usually smaller, and in an alloy it also counts how the atoms share the space.", "Our own script averages the atoms' charges, and gives any maximum of the density on a bond between two like atoms of a non-metal or metalloid to those atoms.", "Electrons between the atoms, as in an electride, count as an atom's unless the density has a maximum there.", "The values leave out spin–orbit coupling."], "values": {"mean_charges_e": {"Sc": 1.58, "Rh": -1.2, "Au": -0.72}, "charges_of_unlike_sites_e": {"Rh1": -1.09, "Rh2": -1.25}, "mean_basin_volumes_Å3": {"Sc": 9.9, "Rh": 20.9, "Au": 19.8}}, "structure": {"cell": {"a": 4.458, "b": 6.526, "c": 13.378}, "sites": [["Sc", "2a", 0, 0, 0], ["Sc", "4i", 0, 0, 0.3502], ["Sc", "4j", 0.5, 0, 0.1736], ["Rh", "4h", 0, 0.272, 0.5], ["Rh", "8l", 0, 0.2419, 0.1694], ["Au", "2d", 0.5, 0, 0.5]], "relaxed_in": "r²SCAN", "starting_structure": "a guess, made by putting other elements into another crystal's structure, and relaxing or resizing it with learned potentials"}, "ground_state": {"method": "r²SCAN", "program": "our DFT code", "energy_above_hull_meV_per_atom": 0, "magnetic_order": "none"}, "run_times": {"this_property": ["Our DFT code, r²SCAN single point with Bader charges (12 atoms, 480 k-points): 13 s on 16 vCPUs (AMD EPYC)."]}}